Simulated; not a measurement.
{"material": "P-3m1 CaMg₂Sb₂(0001) on P-42₁m BaS₃(101)", "family": "junctions of semiconductors and insulators", "design": {"substrate": "BaS3", "film": "CaMg2Sb2", "fit": 1}, "method": "One abrupt interface between two stoichiometric slabs in vacuum, at 0 K, with the film strained to the substrate. Indices are on the axes of each space group's standard setting. Each crystal was relaxed beforehand in r²SCAN+rVV10 in VASP. The learned potential PET-MAD ranked its faces and endings, and with D3 chose the arrangement, and but for magnetic metals and some other magnets set the film's thinning and inner displacements and each slab's far face, which DFT holds as they are. r²SCAN+rVV10 in our DFT code (PAW, 480 eV, dipole correction) relaxed up to 6 Å on each side of the interface, and the same atoms of each slab alone, for up to three pairs of endings. The values are those of the pair with the highest work of separation less the cost of its two cuts, which is the potential's less what the bare slabs gain in DFT. Band edges are those of the unstrained bulk crystals in HSE06, plus any spin–orbit shift from r²SCAN in VASP, lined up by the atoms' potentials in each slab's middle, and followed to the interface along any field there.", "check_against_measurements": {"summary": "The valence offsets were compared with published measurements on 103 pairs, whatever face was measured, and the conduction offsets on 40, many of them derived from measured gaps. They were 0.91 and 0.93 eV off (root mean square). Half of the valence offsets were within 0.38 eV, but 19 missed by over 1 eV, and the worst by 3.9 eV. Sorted afterwards, those with a face that is said to be made neutral by a partly filled plane, or with a warning of a field, did no better than predicting no change, and those with a gap of over 6 eV were about 1.2 eV off. The work and the dipole are unchecked. About a fifth of the library was added after this comparison: most of its magnets, ordered alloys and semimetals, every crystal of over 24 atoms, and those with Pr, Nd or a noble gas.", "properties": {"valence offset": {"bar": "missed, with a mean error in a change of 0.92 eV, against a bar of 0.35 and 1.76 for predicting no change", "least_change_taken_as_resolved": "0.95 eV"}, "conduction offset": {"bar": "missed, with a mean error in a change of 0.70 eV, against a bar of 0.35 and 1.42 for predicting no change", "least_change_taken_as_resolved": "0.95 eV"}}}, "warnings": ["Nothing tests how far the two crystals would react in time, or whether this interface could be grown. Other faces, endings or oxygen contents can give very different values."], "caution": "Some of these results are doubtful; see the notes after them.", "substrate": {"formula": "BaS3", "space_group": "P-42_1m", "lattice_lengths_A": [6.869, 6.869, 4.164], "face": "(101)", "cells_in_the_ending": 1, "outer_planes_before_relaxing": "S, Ba at 0.6 Å, S₂ at 1.3 Å, S₂ at 1.6 Å", "on_the_relaxed_bare_face": "each element's outermost atom lies at a depth of 0.0 Å for S and 0.8 Å for Ba", "hse06_gap_eV": 2.45, "r2scan_rvv10_gap_without_spin_orbit_coupling_eV": 1.77, "spin_orbit_coupling_included": true, "bare_ionisation_energy_eV": 5.06, "bare_electron_affinity_eV": 2.61}, "film": {"formula": "CaMg2Sb2", "space_group": "P-3m1", "lattice_lengths_A": [4.652, 4.652, 7.538], "face": "(0001)", "cells_in_the_ending": 1, "outer_planes_before_relaxing": "Mg, Sb at 0.9 Å, Ca at 2.8 Å", "on_the_relaxed_bare_face": "each element's outermost atom lies at a depth of 0.0 Å for Mg, 0.6 Å for Sb and 2.6 Å for Ca", "note": "The lattice lengths are the unstrained crystal's, and the bare levels the strained film's.", "hse06_gap_eV": 1.17, "r2scan_rvv10_gap_without_spin_orbit_coupling_eV": 1.15, "spin_orbit_coupling_included": true, "bare_ionisation_energy_eV": 3.76, "bare_electron_affinity_eV": 2.58}, "fit": "6 cells of CaMg₂Sb₂(0001) on 2 of BaS₃(101), with [1-100] along [10-1], in 110.3 Å² and 186 atoms; the film is strained by −0.3% and −1.6% in the plane and +0.6% along its normal", "values": {"valence_offset_eV": 1.48, "conduction_offset_eV": 0.2, "work_of_separation_J_per_m2": 0.71, "shortest_distance_across_A": 2.47, "interface_dipole_eV": 0.17, "alignment": "staggered (type II), with the lower conduction edge in BaS₃ and the higher valence edge in CaMg₂Sb₂"}, "standard_errors": {}, "definitions": {"valence_offset_eV": "The film's valence edge less the substrate's.", "conduction_offset_eV": "The film's conduction edge less the substrate's.", "work_of_separation_J_per_m2": "The energy to part the interface into two relaxed slabs, with the film still strained.", "shortest_distance_across_A": "The shortest distance between an atom of the substrate and one of the film.", "interface_dipole_eV": "How far joining raises the film's levels against the substrate's, from where a common vacuum level puts them."}, "search": ["the learned potential PET-MAD, with D3's dispersion, relaxed 32 placings, and has a work of separation of 0.79 J/m² for this one", "BaS₃ ends, before relaxing and in one cell of its face, in S, Ba at 0.6 Å, S₂ at 1.3 Å, S₂ at 1.6 Å", "CaMg₂Sb₂ ends, before relaxing and in one cell of its face, in Mg, Sb at 0.9 Å, Ca at 2.8 Å"], "other_endings": [], "bonding": "shortest distance across 2.47 Å (Mg–S, the film's atom first); contacts within 1.17 times their covalent radii and 0.7 Å of both atoms' shortest: Mg–S 7.2 per nm² at 2.47–2.87 Å, Sb–S 0.9 per nm² at 2.56 Å, Sb–Ba 1.8 per nm² at 3.60–3.65 Å, Mg–Ba 0.9 per nm² at 3.84 Å", "structure": {"cell_A": [[0.0, 8.032, 0.0], [-13.738, 0.0, 0.0], [0.0, 0.0, 56.0]], "symbols": "S Ba S S S S Ba S S Ba S S S S Ba S S Ba S S S S Ba S S Ba S S S S Ba S S Ba S S S S Ba S S Ba S S S S Ba S S Ba S S S S Ba S S Ba S S S S Ba S S Ba S S S S Ba S S Ba S S S S Ba S S Ba S S S S Ba S S Ba S S S S Ba S Mg Sb Ca Sb Mg Mg Sb Ca Sb Mg Mg Sb Ca Sb Mg Mg Sb Ca Sb Mg Mg Sb Ca Sb Mg Mg Sb Ca Sb Mg Mg Sb Ca Sb Mg Mg Sb Ca Sb Mg Mg Sb Ca Sb Mg Mg Sb Ca Sb Mg Mg Sb Ca Sb Mg Mg Sb Ca Sb Mg Mg Sb Ca Sb Mg Mg Sb Ca Sb Mg Mg Sb Ca Sb Mg Mg Sb Ca Sb Mg Mg Sb Ca Sb Mg Mg Sb Ca Sb Mg", "substrate_atoms": 96, "positions_from_the_learned_potential_A": [[-2.24, 2.55, 6.52], [-3.43, 7.82, 7.35], [-4.58, 4.75, 7.79], [-6.81, 7.42, 7.82], [-3.37, 3.09, 8.17], [-1.21, 5.82, 8.1], [-6.93, 2.9, 8.85], [-5.68, 7.95, 9.48], [-2.2, 0.55, 10.17], [-3.45, 5.65, 10.7], [-4.68, 2.69, 11.41], [-6.88, 5.26, 11.43], [-3.46, 1.05, 11.75], [-1.23, 3.61, 11.76], [-6.87, 0.6, 12.48], [-5.64, 5.72, 13.03], [-2.2, 6.45, 13.7], [-3.43, 3.54, 14.26], [-4.67, 0.53, 14.98], [-6.87, 3.09, 15.0], [-3.43, 6.92, 15.3], [-1.23, 1.46, 15.32], [-6.87, 6.48, 16.04], [-5.64, 3.56, 16.59], [-2.2, 4.29, 17.26], [-3.43, 1.38, 17.82], [-4.67, 6.4, 18.54], [-6.87, 0.93, 18.56], [-3.43, 4.76, 18.86], [-1.23, 7.33, 18.88], [-6.87, 4.32, 19.6], [-5.64, 1.4, 20.16], [-2.2, 2.14, 20.82], [-3.43, 7.25, 21.38], [-4.69, 4.23, 22.12], [-6.88, 6.82, 22.15], [-3.45, 2.58, 22.42], [-1.24, 5.19, 22.33], [-6.92, 2.2, 23.14], [-5.59, 7.29, 23.73], [-2.14, 7.95, 24.41], [-3.3, 4.93, 24.84], [-4.27, 2.07, 26.1], [-6.87, 4.75, 25.72], [-3.34, 0.21, 26.08], [-0.77, 2.94, 27.12], [-6.78, 8.03, 26.51], [-5.37, 5.12, 27.17], [-9.11, 2.55, 6.52], [-10.3, 7.82, 7.35], [-11.45, 4.75, 7.79], [-13.68, 7.42, 7.82], [-10.24, 3.09, 8.17], [-8.08, 5.82, 8.1], [-0.06, 2.9, 8.85], [-12.55, 7.95, 9.48], [-9.07, 0.55, 10.17], [-10.32, 5.65, 10.7], [-11.55, 2.69, 11.41], [-0.01, 5.26, 11.43], [-10.33, 1.05, 11.75], [-8.1, 3.61, 11.76], [0.0, 0.6, 12.48], [-12.51, 5.72, 13.03], [-9.07, 6.45, 13.7], [-10.3, 3.54, 14.26], [-11.53, 0.53, 14.98], [0.0, 3.09, 15.0], [-10.3, 6.92, 15.3], [-8.1, 1.46, 15.32], [0.0, 6.48, 16.04], [-12.51, 3.56, 16.59], [-9.07, 4.29, 17.26], [-10.3, 1.38, 17.82], [-11.53, 6.4, 18.54], [0.0, 0.93, 18.56], [-10.3, 4.76, 18.86], [-8.1, 7.33, 18.88], [0.0, 4.32, 19.6], [-12.51, 1.4, 20.16], [-9.07, 2.14, 20.82], [-10.3, 7.25, 21.38], [-11.54, 4.22, 22.15], [-0.0, 6.84, 22.07], [-10.3, 2.58, 22.44], [-8.12, 5.17, 22.48], [-0.01, 2.16, 23.18], [-12.49, 7.24, 23.69], [-9.12, 7.92, 24.4], [-10.44, 4.94, 24.99], [-11.56, 1.93, 25.87], [-0.35, 4.3, 25.51], [-10.18, 0.36, 26.11], [-8.03, 3.07, 26.28], [-13.69, 7.68, 26.61], [-11.76, 5.32, 27.9], [-12.5, 5.2, 49.48], [-10.21, 6.55, 48.85], [-10.21, 3.86, 46.89], [-12.5, 5.2, 45.05], [-10.21, 6.55, 44.11], [-12.5, 5.2, 42.14], [-10.21, 6.55, 41.2], [-10.21, 3.87, 39.33], [-12.5, 5.2, 37.46], [-10.21, 6.55, 36.52], [-12.5, 5.2, 34.55], [-10.22, 6.56, 33.65], [-10.11, 3.8, 31.85], [-12.45, 5.22, 30.35], [-10.16, 6.68, 29.18], [-3.35, 5.2, 49.48], [-1.06, 6.55, 48.85], [-1.05, 3.86, 46.89], [-3.34, 5.2, 45.05], [-1.05, 6.55, 44.11], [-3.34, 5.2, 42.14], [-1.05, 6.55, 41.2], [-1.05, 3.87, 39.33], [-3.34, 5.2, 37.46], [-1.05, 6.55, 36.52], [-3.34, 5.2, 34.55], [-1.04, 6.53, 33.51], [-1.17, 3.58, 31.73], [-3.37, 4.98, 29.93], [-1.15, 6.49, 30.06], [-1.06, 1.18, 49.48], [-12.5, 2.53, 48.85], [-12.5, 7.88, 46.89], [-1.05, 1.19, 45.05], [-12.5, 2.54, 44.11], [-1.05, 1.18, 42.14], [-12.5, 2.53, 41.2], [-12.5, 7.88, 39.33], [-1.05, 1.19, 37.46], [-12.5, 2.54, 36.52], [-1.05, 1.18, 34.55], [-12.51, 2.56, 33.66], [-12.4, 0.11, 31.71], [-1.03, 1.14, 29.79], [-12.34, 2.81, 28.35], [-7.93, 5.2, 49.48], [-5.63, 6.55, 48.85], [-5.63, 3.86, 46.89], [-7.92, 5.2, 45.05], [-5.63, 6.55, 44.11], [-7.92, 5.2, 42.14], [-5.63, 6.55, 41.2], [-5.63, 3.87, 39.33], [-7.92, 5.2, 37.46], [-5.63, 6.55, 36.52], [-7.92, 5.2, 34.55], [-5.64, 6.54, 33.63], [-5.65, 3.78, 31.74], [-8.01, 5.26, 30.09], [-5.63, 6.41, 29.37], [-5.64, 1.18, 49.48], [-3.35, 2.53, 48.85], [-3.34, 7.88, 46.89], [-5.63, 1.19, 45.05], [-3.34, 2.54, 44.11], [-5.63, 1.18, 42.14], [-3.34, 2.53, 41.2], [-3.34, 7.88, 39.33], [-5.63, 1.19, 37.46], [-3.34, 2.54, 36.52], [-5.63, 1.18, 34.55], [-3.37, 2.52, 33.67], [-3.49, 8.0, 31.7], [-5.65, 1.21, 29.7], [-3.18, 2.53, 28.41], [-10.22, 1.18, 49.48], [-7.92, 2.53, 48.85], [-7.92, 7.88, 46.89], [-10.21, 1.19, 45.05], [-7.92, 2.54, 44.11], [-10.21, 1.18, 42.14], [-7.92, 2.53, 41.2], [-7.92, 7.88, 39.33], [-10.21, 1.19, 37.46], [-7.92, 2.54, 36.52], [-10.21, 1.18, 34.55], [-7.91, 2.52, 33.67], [-7.94, 7.99, 31.68], [-10.26, 1.36, 29.76], [-7.96, 2.77, 28.85]], "relaxed_positions_A": [[-2.24, 2.55, 6.52], [-3.43, 7.82, 7.35], [-4.58, 4.75, 7.79], [-6.81, 7.42, 7.82], [-3.37, 3.09, 8.17], [-1.21, 5.82, 8.1], [-6.93, 2.9, 8.85], [-5.68, 7.95, 9.48], [-2.2, 0.55, 10.17], [-3.45, 5.65, 10.7], [-4.68, 2.69, 11.41], [-6.88, 5.26, 11.43], [-3.46, 1.05, 11.75], [-1.23, 3.61, 11.76], [-6.87, 0.6, 12.48], [-5.64, 5.72, 13.03], [-2.2, 6.45, 13.7], [-3.43, 3.54, 14.26], [-4.67, 0.53, 14.98], [-6.87, 3.09, 15.0], [-3.43, 6.92, 15.3], [-1.23, 1.46, 15.32], [-6.87, 6.48, 16.04], [-5.64, 3.56, 16.59], [-2.2, 4.29, 17.26], [-3.43, 1.38, 17.82], [-4.67, 6.4, 18.54], [-6.87, 0.93, 18.56], [-3.43, 4.76, 18.86], [-1.23, 7.33, 18.88], [-6.87, 4.32, 19.6], [-5.64, 1.4, 20.16], [-2.2, 2.14, 20.82], [-3.43, 7.25, 21.38], [-4.68, 4.22, 22.13], [-6.88, 6.8, 22.13], [-3.44, 2.58, 22.43], [-1.25, 5.2, 22.29], [-6.91, 2.2, 23.22], [-5.61, 7.27, 23.72], [-2.16, 7.93, 24.37], [-3.29, 4.92, 24.89], [-4.38, 2.02, 25.99], [-6.86, 4.69, 25.7], [-3.37, 0.21, 26.03], [-0.79, 2.96, 27.0], [-6.87, 7.93, 26.56], [-5.34, 5.05, 27.22], [-9.11, 2.55, 6.52], [-10.3, 7.82, 7.35], [-11.45, 4.75, 7.79], [-13.68, 7.42, 7.82], [-10.24, 3.09, 8.17], [-8.08, 5.82, 8.1], [-0.06, 2.9, 8.85], [-12.55, 7.95, 9.48], [-9.07, 0.55, 10.17], [-10.32, 5.65, 10.7], [-11.55, 2.69, 11.41], [-0.01, 5.26, 11.43], [-10.33, 1.05, 11.75], [-8.1, 3.61, 11.76], [0.0, 0.6, 12.48], [-12.51, 5.72, 13.03], [-9.07, 6.45, 13.7], [-10.3, 3.54, 14.26], [-11.53, 0.53, 14.98], [0.0, 3.09, 15.0], [-10.3, 6.92, 15.3], [-8.1, 1.46, 15.32], [0.0, 6.48, 16.04], [-12.51, 3.56, 16.59], [-9.07, 4.29, 17.26], [-10.3, 1.38, 17.82], [-11.53, 6.4, 18.54], [0.0, 0.93, 18.56], [-10.3, 4.76, 18.86], [-8.1, 7.33, 18.88], [0.0, 4.32, 19.6], [-12.51, 1.4, 20.16], [-9.07, 2.14, 20.82], [-10.3, 7.25, 21.38], [-11.54, 4.22, 22.15], [-0.0, 6.83, 22.03], [-10.31, 2.57, 22.44], [-8.11, 5.16, 22.44], [-0.02, 2.15, 23.22], [-12.51, 7.24, 23.65], [-9.12, 7.92, 24.35], [-10.47, 4.93, 25.05], [-11.6, 1.92, 25.81], [-0.3, 4.36, 25.42], [-10.24, 0.35, 26.05], [-8.06, 3.04, 26.23], [-13.72, 7.66, 26.64], [-11.83, 5.32, 27.88], [-12.51, 5.26, 49.47], [-10.22, 6.61, 48.85], [-10.21, 3.92, 46.89], [-12.51, 5.26, 45.04], [-10.22, 6.61, 44.1], [-12.51, 5.25, 42.13], [-10.22, 6.6, 41.19], [-10.22, 3.92, 39.32], [-12.51, 5.26, 37.46], [-10.22, 6.61, 36.52], [-12.51, 5.25, 34.55], [-10.22, 6.61, 33.62], [-10.1, 3.84, 31.82], [-12.46, 5.27, 30.36], [-10.23, 6.7, 29.15], [-3.35, 5.26, 49.47], [-1.06, 6.61, 48.85], [-1.05, 3.92, 46.89], [-3.35, 5.26, 45.04], [-1.06, 6.61, 44.1], [-3.35, 5.25, 42.13], [-1.06, 6.6, 41.19], [-1.06, 3.92, 39.32], [-3.35, 5.26, 37.46], [-1.06, 6.61, 36.52], [-3.35, 5.25, 34.55], [-1.05, 6.59, 33.46], [-1.16, 3.63, 31.73], [-3.33, 5.03, 29.8], [-1.14, 6.57, 30.14], [-1.06, 1.24, 49.47], [-12.51, 2.59, 48.85], [-12.5, 7.94, 46.89], [-1.06, 1.24, 45.04], [-12.51, 2.59, 44.1], [-1.06, 1.24, 42.13], [-12.51, 2.59, 41.19], [-12.51, 7.94, 39.32], [-1.06, 1.24, 37.46], [-12.51, 2.59, 36.52], [-1.06, 1.24, 34.55], [-12.51, 2.62, 33.64], [-12.37, 0.18, 31.72], [-1.03, 1.21, 29.76], [-12.44, 2.82, 28.39], [-7.93, 5.26, 49.47], [-5.64, 6.61, 48.85], [-5.63, 3.92, 46.89], [-7.93, 5.26, 45.04], [-5.64, 6.61, 44.1], [-7.93, 5.25, 42.13], [-5.64, 6.6, 41.19], [-5.64, 3.92, 39.32], [-7.93, 5.26, 37.46], [-5.64, 6.61, 36.52], [-7.93, 5.25, 34.55], [-5.64, 6.6, 33.59], [-5.65, 3.83, 31.71], [-8.02, 5.32, 29.97], [-5.6, 6.46, 29.38], [-5.64, 1.24, 49.47], [-3.35, 2.59, 48.85], [-3.34, 7.94, 46.89], [-5.64, 1.24, 45.04], [-3.35, 2.59, 44.1], [-5.64, 1.24, 42.13], [-3.35, 2.59, 41.19], [-3.35, 7.94, 39.32], [-5.64, 1.24, 37.46], [-3.35, 2.59, 36.52], [-5.64, 1.24, 34.55], [-3.37, 2.58, 33.65], [-3.51, 8.09, 31.73], [-5.65, 1.24, 29.67], [-3.25, 2.49, 28.4], [-10.22, 1.24, 49.47], [-7.93, 2.59, 48.85], [-7.92, 7.94, 46.89], [-10.22, 1.24, 45.04], [-7.93, 2.59, 44.1], [-10.22, 1.24, 42.13], [-7.93, 2.59, 41.19], [-7.93, 7.94, 39.32], [-10.22, 1.24, 37.46], [-7.93, 2.59, 36.52], [-10.22, 1.24, 34.55], [-7.91, 2.58, 33.64], [-7.95, 8.02, 31.68], [-10.26, 1.4, 29.68], [-7.95, 2.79, 28.82]], "largest_force_eV_per_A": 0.057}, "notes_on_the_results": {"warnings": ["The joined cell has rearranged, moving an atom of Mg in CaMg₂Sb₂ by 1.2 Å, and another search could end elsewhere.", "The crystals have begun to react or mix, and the values include that. These atoms have lost at least half of their shortest bonds to their own crystal, and are bonded to the other: 1 S of BaS₃ (from S to Mg)."]}, "run_times": ["structure search with the learned potential PET-MAD and D3 (186 atoms): 329 s on 16 vCPUs (AMD EPYC).", "r²SCAN+rVV10 potentials and edges of a bulk crystal in our DFT code, 2 runs (5 to 8 atoms): 6 to 10 s each on 16 vCPUs (Intel Xeon).", "HSE06 band edges of a bulk crystal in our DFT code, 2 runs (5 to 8 atoms): 7 to 15 s each on 16 vCPUs (AMD EPYC, Intel Xeon).", "r²SCAN+rVV10 relaxation of a slab in our DFT code, 3 runs (90 to 186 atoms): 64 to 1,008 s each on 16 vCPUs (Intel Xeon).", "r²SCAN+rVV10 single point of a slab in our DFT code, 3 runs (90 to 186 atoms): 70 to 469 s each on 16 vCPUs (Intel Xeon)."]}